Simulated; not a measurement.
{"subject": "A substitution in water: the Si–O bond of SiH(GeH₃)₂–OH, attacked in water by water, helped by H₃PO₄, with 3 further water molecules", "context": "The cluster is a free molecule that stands for one site of SiGe, with no lattice to hold it. The etchant is met in hot phosphoric acid. Clusters and etchants are crossed systematically, so this needn't be a workable etch, and one step's rate isn't a film's etch rate.", "cluster_smiles": "[GeH3][SiH:1]([GeH3])[OH:2]", "etchant_smiles": "[OH2:3].OP(O)(O)=O", "numbered_atoms": "1 is the centre, 2 leaves it, and 3 or an atom like it attacks. Protons on N, O, S and halogens are free to move, so the names are of the starting forms.", "total_charge": 0, "method": {"search": "A learned potential (OrbMol-v2), with a correction for the solvent that we fitted to DFT, searched at random for the complexes, intermediates and saddles, with protons passing directly or by way of the other molecules. It kept only paths on which the named etchant breaks the named bond, though a water may bind the centre too, and which leave the cluster's other bonds whole. So an attack by another of the molecules, on another bond or on a capping group may be faster. Most of that search ran on a quicker network that we taught to copy the potential, which then refined the lowest. All structures are closed shells, so no path by way of radicals, or of the solid's own electrons and holes, was searched.", "structures_and_vibrations": "B3LYP-D4 in PySCF, in a C-PCM continuum of water with SMD's radii (but at least 2 Å for metals), then converged the lowest candidates, followed each saddle downhill to both its ends by relaxations in short steps, and gave the vibrations, by differences of its forces. Its basis is def2-SVP on H to F, and def2-TZVP on heavier atoms without the main groups' f functions, with diffuse functions on N, chalcogens and halogens. Every structure, vibration and energy here is from DFT or beyond. ", "energies": "Final energies are single points by PySCF, in the def2-TZVPD basis with density fitting, in SMD's continuum of water at 25 °C, with SMD18's radii for Br and I and at least 2 Å for each metal. Elements past Kr have def2's scalar-relativistic core potentials, and there is no other relativity, no spin–orbit coupling and no counterpoise correction. The second continuum is C-PCM, with 1.2 times the van der Waals radii (1.32 Å for H, and at least 2.4 Å for metals) and no surface tensions. The values in a vacuum are on the same structures. There most ions with two or more negative charges don't bind their last electrons, which only the basis holds in.", "charges_and_bond_orders": "Charges, Wiberg's bond orders (both in intrinsic atomic orbitals) and frontier levels are ωB97M-V's in SMD. Atoms are numbered by their lines in that point's own structure, and angles are in degrees.", "free_energies": "A free energy adds to each method's energy the zero-point and thermal terms of a rigid rotor and harmonic oscillator, with Grimme's free-rotor entropy for soft modes, at 1 mol/L. Each state is the lowest arrangement that was found for it, with no symmetry number or entropy of conformers, so values are for one bond. Changes of conformer and of hydrogen bonds, the moves of protons away from an intermediate's centre or within the reactants' and products' complexes, and a metal's uptake of water are all taken to be fast.", "barriers_and_rates": "The barrier is the largest rise in free energy along the path, from the separate reactants, their complex, or any intermediate that is reached before that rise's top. B3LYP-D4, with estimated thermal terms, judges which minima off the path are so reached. But where such a minimum seemed deep enough to raise the barrier, and its way in lay within about 30 kJ/mol of that top, ωB97M-V at 25 °C settles it for all methods. Every method's barrier is along the path that is lowest by ωB97M-V, which needn't be its own lowest. Rates are Eyring's, with no tunnelling or recrossing. The continuum is that of pure water at 25 °C at every temperature, which is a rough stand-in for a hot or concentrated bath, and its own entropy is counted in the energy. Bringing molecules together costs a gas's entropy here, so a barrier from the separate reactants probably grows too fast with temperature, by roughly 15 kJ/mol in 100 K, and these rates give no reliable activation energy."}, "known_errors": "These calculations missed their check against measurements, in every method. On 31 measured rates of molecules in water, ωB97M-V's barriers are 13 kJ/mol (17%) off on average, which is over a hundredfold in rate. It orders 49 of 53 clearly different pairs of molecules' rates rightly, but its differences are about as far off as the measured ones are large. Against 19 etch rates of Si, Ge and their compounds, each taken as one site's barrier, it's 27 kJ/mol (30%) off, and orders only 16 of 21 clear pairs rightly, so it doesn't predict selectivities. Its 22 activation energies are 30 kJ/mol (51%) too low on average. No molecule tested an oxidation, fluoride's attack on Si, or any bond of Si or Ge but Si–O, and nothing tested HfO₂, ZrO₂, a low-k film or any III–V compound but AlN. For Si–O bonds, ωB97M-V's barriers are 13 kJ/mol (19%) too high on average for four methylsiloxanes with H₃O⁺ and OH⁻, but 30 (30%) too low against six etch rates of silica. Water's own path also runs in such a bath, so a barrier above water's doesn't mean that this etchant slows the step. In our own tests, three new searches in place of the one, with an earlier and less thorough way of following them up, moved 102 barriers by 4 kJ/mol (6%) on average, 13 of them by over 10, and by at most 26. Converging and vibrating the structures again in a triple-zeta basis on every atom moved 21 smaller cases' barriers by 1.2 kJ/mol (1.4%) on average, and by at most 4. The forces leave out the grid's response. Adding it, on a finer grid, moved 34 structures' free energies by 0.3 kJ/mol on average (0.4% of a typical barrier), and by at most 3.", "separate_reactants": {"about": "The zero of every level is the cluster alone at 1 mol/L, and the etchant together with its waters at 1 mol/L, each in the continuum.", "cluster": {"centre": "Si2", "centre's_charge": 0.78, "centre's_neighbours": [{"atoms": "Si2–O1", "group": "OH, which leaves", "length_ang": 1.675, "bond_order": 0.74, "charge": -0.91, "hydrogen_bonds_accepted": 0}, {"atoms": "Si2–Ge3", "group": "GeH₃", "length_ang": 2.397, "bond_order": 0.95, "charge": 0.18, "angle_from_the_leaving_atom": 112}, {"atoms": "Si2–Ge4", "group": "GeH₃", "length_ang": 2.397, "bond_order": 0.95, "charge": 0.18, "angle_from_the_leaving_atom": 111}, {"atoms": "Si2–H6", "group": "H", "length_ang": 1.485, "bond_order": 0.93, "charge": -0.14, "angle_from_the_leaving_atom": 104}], "highest_filled_eV": -9.087, "lowest_empty_eV": 0.9}, "etchant_with_its_waters": {"molecules": "H₃PO₄ + 4 H₂O", "highest_filled_eV": -11.133}}, "mechanism": "associative: the centre takes a new group, and the bond breaks afterwards", "lowest_path_found": [{"point": "the reactants' complex", "molecules": "H₃PO₄ + Ge₂SiH₈O + 4 H₂O", "free_energy_at_25_C_kJ_per_mol": {"ωB97M-V": 18.9, "PBE0-D3(BJ)": 14.1, "r²SCAN-D4": 13.8, "LC-ωPBE-D3(BJ)": 16.7, "ωB97M-V in C-PCM": 22.9}, "energy_without_thermal_terms_by_ωB97M-V_kJ_per_mol": -42.9, "centre": "Si2", "centre's_charge": 0.76, "centre's_neighbours": [{"atoms": "Si2–O4", "group": "OH, which leaves", "length_ang": 1.672, "bond_order": 0.75, "charge": -0.89, "hydrogen_bonds_accepted": 1}, {"atoms": "Si2–Ge1", "group": "GeH₃", "length_ang": 2.394, "bond_order": 0.96, "charge": 0.19, "angle_from_the_leaving_atom": 111}, {"atoms": "Si2–Ge3", "group": "GeH₃", "length_ang": 2.407, "bond_order": 0.94, "charge": 0.17, "angle_from_the_leaving_atom": 112}, {"atoms": "Si2–H17", "group": "H", "length_ang": 1.487, "bond_order": 0.92, "charge": -0.14, "angle_from_the_leaving_atom": 105}]}, {"point": "saddle 1", "what": "Between the two ends of its descents, Si2–O5 forms, H21 moves from O11 to O4 and H27 moves from O9 to O11.", "unstable_mode_per_cm": "347i", "that_mode_mostly_changes": ["O11–H21", "O4–H21"], "free_energy_at_25_C_kJ_per_mol": {"ωB97M-V": 66.7, "PBE0-D3(BJ)": 64.2, "r²SCAN-D4": 64.2, "LC-ωPBE-D3(BJ)": 61.8}, "energy_without_thermal_terms_by_ωB97M-V_kJ_per_mol": 8.5, "centre": "Si2", "centre's_charge": 0.69, "centre's_neighbours": [{"atoms": "Si2–O4", "group": "OH₂, which leaves", "length_ang": 1.831, "bond_order": 0.49, "charge": -0.75, "hydrogen_bonds_accepted": 0}, {"atoms": "Si2–Ge1", "group": "GeH₃", "length_ang": 2.387, "bond_order": 0.97, "charge": 0.24, "angle_from_the_leaving_atom": 97}, {"atoms": "Si2–Ge3", "group": "GeH₃", "length_ang": 2.393, "bond_order": 0.97, "charge": 0.21, "angle_from_the_leaving_atom": 98}, {"atoms": "Si2–O5", "group": "OH₂", "length_ang": 2.254, "bond_order": 0.23, "charge": -0.74, "hydrogen_bonds_accepted": 0, "angle_from_the_leaving_atom": 172}, {"atoms": "Si2–H17", "group": "H", "length_ang": 1.471, "bond_order": 0.93, "charge": -0.13, "angle_from_the_leaving_atom": 93}], "other_changing_bonds": [{"atoms": "O4–H21", "length_ang": 1.151, "bond_order": 0.47}, {"atoms": "O9–H27", "length_ang": 1.543, "bond_order": 0.18}, {"atoms": "O11–H21", "length_ang": 1.269, "bond_order": 0.36}, {"atoms": "O11–H27", "length_ang": 1.022, "bond_order": 0.66}]}, {"point": "intermediate 1", "what": "an adduct", "molecules": "Ge₂SiH₁₁O₂⁺ + H₂PO₄⁻ + 3 H₂O", "free_energy_at_25_C_kJ_per_mol": {"ωB97M-V": 65.9, "PBE0-D3(BJ)": 69.2, "r²SCAN-D4": 70.0, "LC-ωPBE-D3(BJ)": 62.8, "ωB97M-V in C-PCM": 71.0}, "energy_without_thermal_terms_by_ωB97M-V_kJ_per_mol": -2.4, "centre": "Si2", "centre's_charge": 0.67, "centre's_neighbours": [{"atoms": "Si2–O4", "group": "OH₂, which leaves", "length_ang": 2.094, "bond_order": 0.31, "charge": -0.72, "hydrogen_bonds_accepted": 0}, {"atoms": "Si2–Ge1", "group": "GeH₃", "length_ang": 2.393, "bond_order": 0.97, "charge": 0.23, "angle_from_the_leaving_atom": 85}, {"atoms": "Si2–Ge3", "group": "GeH₃", "length_ang": 2.395, "bond_order": 0.97, "charge": 0.23, "angle_from_the_leaving_atom": 89}, {"atoms": "Si2–O5", "group": "OH₂", "length_ang": 1.921, "bond_order": 0.42, "charge": -0.72, "hydrogen_bonds_accepted": 0, "angle_from_the_leaving_atom": 177}, {"atoms": "Si2–H17", "group": "H", "length_ang": 1.477, "bond_order": 0.93, "charge": -0.13, "angle_from_the_leaving_atom": 86}]}, {"point": "saddle 2", "what": "Between the two ends of its descents, Si2–O4 breaks and H22 moves from O5 to O10.", "unstable_mode_per_cm": "224i", "that_mode_mostly_changes": ["O10–H22", "O5–H22"], "free_energy_at_25_C_kJ_per_mol": {"ωB97M-V": 59.3, "PBE0-D3(BJ)": 61.4, "r²SCAN-D4": 61.3, "LC-ωPBE-D3(BJ)": 55.9, "ωB97M-V in C-PCM": 61.3}, "energy_without_thermal_terms_by_ωB97M-V_kJ_per_mol": -0.8, "note": "By ωB97M-V, with the thermal terms, it lies under a neighbouring minimum, and so is no barrier from that side.", "centre": "Si2", "centre's_charge": 0.67, "centre's_neighbours": [{"atoms": "Si2–O4", "group": "OH₂, which leaves", "length_ang": 2.259, "bond_order": 0.23, "charge": -0.74, "hydrogen_bonds_accepted": 0}, {"atoms": "Si2–Ge1", "group": "GeH₃", "length_ang": 2.394, "bond_order": 0.97, "charge": 0.21, "angle_from_the_leaving_atom": 85}, {"atoms": "Si2–Ge3", "group": "GeH₃", "length_ang": 2.389, "bond_order": 0.97, "charge": 0.24, "angle_from_the_leaving_atom": 82}, {"atoms": "Si2–O5", "group": "OH₂", "length_ang": 1.843, "bond_order": 0.48, "charge": -0.74, "hydrogen_bonds_accepted": 0, "angle_from_the_leaving_atom": 176}, {"atoms": "Si2–H17", "group": "H", "length_ang": 1.478, "bond_order": 0.94, "charge": -0.13, "angle_from_the_leaving_atom": 82}], "other_changing_bonds": [{"atoms": "O5–H22", "length_ang": 1.131, "bond_order": 0.49}, {"atoms": "O10–H22", "length_ang": 1.292, "bond_order": 0.34}]}, {"point": "the products' complex", "molecules": "H₃PO₄ + Ge₂SiH₈O + 4 H₂O", "free_energy_at_25_C_kJ_per_mol": {"ωB97M-V": 22.4, "PBE0-D3(BJ)": 16.3, "r²SCAN-D4": 18.8, "LC-ωPBE-D3(BJ)": 20.2}, "energy_without_thermal_terms_by_ωB97M-V_kJ_per_mol": -41.7, "centre": "Si2", "centre's_charge": 0.75, "centre's_neighbours": [{"atoms": "Si2–O4", "group": "OH₂, which leaves", "length_ang": 4.622, "bond_order": 0, "charge": -0.71, "hydrogen_bonds_accepted": 2}, {"atoms": "Si2–Ge1", "group": "GeH₃", "length_ang": 2.39, "bond_order": 0.97, "charge": 0.22}, {"atoms": "Si2–Ge3", "group": "GeH₃", "length_ang": 2.398, "bond_order": 0.95, "charge": 0.19}, {"atoms": "Si2–O12", "group": "OH", "length_ang": 1.675, "bond_order": 0.73, "charge": -0.87, "hydrogen_bonds_accepted": 1}, {"atoms": "Si2–H17", "group": "H", "length_ang": 1.49, "bond_order": 0.91, "charge": -0.15}]}], "barrier": {"at_25_C_kJ_per_mol": {"ωB97M-V": 66.7, "PBE0-D3(BJ)": 69.2, "r²SCAN-D4": 70.0, "LC-ωPBE-D3(BJ)": 62.8}, "range_over_the_methods_kJ_per_mol": 12.0, "that_range_as_percent_of_ωB97M-V's_barrier": 18, "by_ωB97M-V_it_runs": "from the separate reactants to saddle 1", "its_parts_by_ωB97M-V_kJ_per_mol": {"energy_in_a_vacuum": 1.0, "the_continuum": 7.5, "zero_point_energy": 1.7, "thermal_enthalpy": -0.8, "minus_T_times_entropy": 57.4}, "the_same_rise_by_the_structures'_B3LYP-D4_kJ_per_mol": 63.9}, "rates": [{"celsius": 25, "barrier_by_ωB97M-V_kJ_per_mol": 66.7, "log10_of_the_rate_per_second_with_1_mol_per_L_of_etchant": {"ωB97M-V": 1.1, "PBE0-D3(BJ)": 0.7, "r²SCAN-D4": 0.5, "LC-ωPBE-D3(BJ)": 1.8, "ωB97M-V in C-PCM": -0.3}, "log10_of_the_dilute_rate_constant_from_the_separate_reactants_by_ωB97M-V_L_per_mol_s": 1.1}, {"celsius": 80, "barrier_by_ωB97M-V_kJ_per_mol": 78.1, "log10_of_the_rate_per_second_with_1_mol_per_L_of_etchant": {"ωB97M-V": 1.3, "PBE0-D3(BJ)": 1.0, "r²SCAN-D4": 0.9, "LC-ωPBE-D3(BJ)": 1.9, "ωB97M-V in C-PCM": 0.1}}, {"celsius": 160, "barrier_by_ωB97M-V_kJ_per_mol": 94.7, "log10_of_the_rate_per_second_with_1_mol_per_L_of_etchant": {"ωB97M-V": 1.5, "PBE0-D3(BJ)": 1.3, "r²SCAN-D4": 1.3, "LC-ωPBE-D3(BJ)": 2.1, "ωB97M-V in C-PCM": 0.6}}], "other_saddles_or_held_points": {"about": "These are the structures' own B3LYP-D4 energies, with no thermal terms, above the reactants' complex. None is on the paths above.", "list": [{"between": ["the reactants' complex", "the products' complex"], "is_a_saddle": true, "energy_kJ_per_mol": 59.7, "changing_bonds_ang": ["Si–O 2.22", "Si–O 1.83", "O–H 1.18", "O–H 1.53", "O–H 1.23", "O–H 1.03"]}]}, "starts_in_the_search": 10126, "series": ["Si–OH, with H or GeH₃ on the centre, in which what changes is the number of GeH₃ groups on the centre", "SiH(GeH₃)₂–OH with each etchant"], "structures_ang": {"the separate cluster": ["O -0.888 0.195 2.021", "Si 0.234 -0.151 0.826", "Ge 0.859 1.815 -0.393", "Ge -0.575 -1.838 -0.672", "H -1.759 0.521 1.744", "H 1.406 -0.667 1.578", "H 1.937 1.473 -1.443", "H 1.424 2.909 0.540", "H -0.359 2.405 -1.136", "H -1.830 -1.343 -1.421", "H -0.950 -3.135 0.079", "H 0.502 -2.183 -1.724"], "the reactants' complex": ["Ge 0.698 3.241 -2.536", "Si 1.863 1.160 -2.329", "Ge 2.718 0.888 -0.096", "O 0.891 -0.121 -2.787", "O -3.288 -0.689 2.734", "O -1.021 -1.723 0.009", "P -1.592 -0.304 -0.384", "O -3.037 -0.278 0.208", "O -0.716 0.778 0.335", "O -1.608 -0.047 -1.850", "O 0.136 0.358 2.730", "O -0.969 -2.139 2.783", "O 1.021 -2.475 -1.369", "H 0.118 3.432 -3.955", "H 1.669 4.408 -2.255", "H -0.464 3.338 -1.528", "H 3.011 1.135 -3.274", "H 2.348 -0.490 0.488", "H 2.177 1.970 0.861", "H 4.261 1.002 -0.090", "H -0.069 -0.067 -2.521", "H -3.152 0.124 3.245", "H -2.500 -1.252 2.925", "H -0.203 -2.041 -0.523", "H -3.138 -0.410 1.221", "H -0.922 -2.247 1.809", "H -0.389 0.597 1.287", "H -0.117 -0.578 2.909", "H -0.739 -2.996 3.174", "H 1.106 0.363 2.696", "H 1.107 -1.706 -1.983", "H 0.800 -3.232 -1.934"], "saddle 1": ["Ge 1.956 -1.699 3.014", "Si 1.102 -0.463 1.159", "Ge 2.425 -0.391 -0.833", "O 1.493 1.210 1.793", "O 0.327 -2.476 0.507", "O -2.334 2.181 -2.967", "P -1.288 1.667 -1.847", "O -2.146 1.469 -0.522", "O -0.302 2.766 -1.550", "O -0.766 0.365 -2.376", "O 0.562 3.221 0.821", "O -3.567 -0.755 -0.384", "O -1.399 -2.016 -1.462", "H 0.826 -2.081 3.993", "H 2.632 -2.998 2.532", "H 3.000 -0.863 3.786", "H -0.337 -0.173 1.073", "H 3.889 -0.730 -0.465", "H 1.968 -1.394 -1.908", "H 2.424 1.029 -1.437", "H 1.043 2.161 1.326", "H 0.997 -3.119 0.225", "H -0.300 -2.378 -0.266", "H -2.708 3.058 -2.778", "H -2.714 0.638 -0.479", "H 2.409 1.394 2.060", "H 0.199 3.035 -0.117", "H -0.193 3.517 1.355", "H -2.880 -1.376 -0.729", "H -3.717 -1.022 0.536", "H -1.467 -2.643 -2.197", "H -1.136 -1.135 -1.862"], "intermediate 1": ["Ge -2.731 -0.279 0.532", "Si -1.532 1.720 -0.006", "Ge 0.702 1.992 -0.826", "O -2.151 1.350 -1.971", "O -1.022 2.150 1.797", "O 0.292 -1.334 1.266", "P 1.201 -0.602 2.201", "O 1.580 -1.658 3.359", "O 2.578 -0.218 1.509", "O 0.678 0.658 2.854", "O 0.627 -2.054 -1.257", "O 3.280 -1.658 -0.581", "O -0.952 -0.709 -3.043", "H -2.314 -1.477 -0.338", "H -2.599 -0.650 2.021", "H -4.228 -0.007 0.246", "H -2.368 2.935 -0.086", "H 1.308 0.681 -1.346", "H 0.633 2.979 -2.012", "H 1.637 2.587 0.245", "H -2.077 2.102 -2.582", "H -0.314 1.518 2.256", "H -1.745 2.290 2.432", "H 0.450 -1.781 -0.311", "H 2.133 -1.288 4.068", "H 2.867 -0.816 0.750", "H -0.374 -1.178 -2.386", "H 0.389 -2.993 -1.300", "H 3.699 -2.505 -0.366", "H 2.393 -1.891 -0.949", "H -1.688 0.566 -2.420", "H -0.353 -0.431 -3.753"], "saddle 2": ["Ge -2.143 -0.499 0.389", "Si -1.415 1.766 0.114", "Ge 0.619 2.566 -0.849", "O -1.979 1.485 -2.055", "O -0.948 2.127 1.860", "O 1.802 -0.103 0.672", "P 1.569 -0.300 2.135", "O 0.860 -1.685 2.426", "O 2.957 -0.348 2.945", "O 0.797 0.782 2.870", "O 1.266 -1.587 -1.464", "O 0.896 -3.470 0.509", "O -0.636 -0.535 -3.159", "H -1.259 -1.517 -0.345", "H -2.195 -0.878 1.884", "H -3.574 -0.621 -0.183", "H -2.535 2.730 0.079", "H 1.238 1.575 -1.848", "H 0.278 3.858 -1.628", "H 1.657 2.929 0.229", "H -1.495 0.727 -2.499", "H -0.134 1.497 2.329", "H -1.678 2.193 2.499", "H 2.104 -1.709 -1.936", "H 0.886 -2.371 1.681", "H 3.590 -1.003 2.604", "H 0.058 -0.891 -2.548", "H 1.478 -0.983 -0.698", "H 0.983 -2.917 -0.306", "H 0.028 -3.895 0.438", "H -2.924 1.317 -2.198", "H -0.152 -0.242 -3.946"], "the products' complex": ["Ge 1.141 -2.711 -0.698", "Si -0.906 -1.859 -1.594", "Ge -2.675 -1.870 0.025", "O 0.284 -0.292 2.588", "O -2.442 1.522 -2.505", "O -1.050 1.333 1.002", "P -0.177 2.288 0.105", "O 0.800 1.366 -0.734", "O 0.778 3.127 1.009", "O -1.068 3.138 -0.724", "O 2.302 1.660 2.444", "O -0.579 -0.311 -2.143", "O 3.346 0.522 0.165", "H 1.555 -1.959 0.584", "H 0.974 -4.201 -0.338", "H 2.297 -2.577 -1.711", "H -1.321 -2.703 -2.750", "H -3.374 -3.248 0.020", "H -3.731 -0.795 -0.307", "H -2.154 -1.611 1.451", "H -0.216 -0.610 3.358", "H -2.448 1.916 -3.391", "H -2.023 2.198 -1.920", "H -0.556 0.693 1.601", "H 0.545 -1.092 2.101", "H 1.413 2.576 1.615", "H 2.835 1.233 1.729", "H 1.665 0.959 2.701", "H -1.340 0.309 -2.363", "H 0.324 0.680 -1.311", "H 3.313 -0.445 0.234", "H 2.490 0.765 -0.244"]}, "run_times": ["search by a learned potential (OrbMol-v2) plus a model of solvation (32 atoms): 1,206 s on 32 vCPUs (AMD EPYC).", "convergence of saddles, with the descents to their ends, by B3LYP-D4 in C-PCM water, in PySCF, 3 runs (32 atoms): 1,489 to 4,563 s each on 16 vCPUs (AMD EPYC, Intel Xeon).", "relaxation of the lowest candidates by B3LYP-D4 in C-PCM water, in PySCF, 3 runs (32 atoms): 713 to 898 s each on 16 vCPUs (AMD EPYC).", "vibrations by B3LYP-D4 in C-PCM water, in PySCF, 5 runs (32 atoms): 1,172 to 2,598 s each on 32 vCPUs (AMD EPYC, Intel Xeon).", "def2-TZVPD single points in PySCF, in four functionals in SMD water, and in ωB97M-V also in C-PCM and a vacuum, 7 runs (32 atoms): 1,088 to 1,447 s each on 8 vCPUs (AMD EPYC, Intel Xeon).", "search by a learned potential (OrbMol-v2) plus a model of solvation, 2 runs (12 to 20 atoms): 19 to 636 s each on 16 vCPUs (AMD EPYC, Intel Xeon).", "relaxation of the lowest candidates by B3LYP-D4 in C-PCM water, in PySCF, 2 runs (3 to 12 atoms): 17 to 61 s each on 4 vCPUs (AMD EPYC).", "vibrations by B3LYP-D4 in C-PCM water, in PySCF, 2 runs (3 to 12 atoms): 7 to 295 s each on 4 vCPUs (AMD EPYC).", "relaxation of the lowest candidates by B3LYP-D4 in C-PCM water, in PySCF (20 atoms): 182 s on 8 vCPUs (AMD EPYC).", "vibrations by B3LYP-D4 in C-PCM water, in PySCF (20 atoms): 343 s on 16 vCPUs (AMD EPYC).", "search by a learned potential (OrbMol-v2) plus a model of solvation (3 atoms): 10 s on 4 vCPUs (AMD EPYC).", "def2-TZVPD single points in PySCF, in four functionals in SMD water, and in ωB97M-V also in C-PCM and a vacuum, 3 runs (3 to 20 atoms): 18 to 464 s each on 4 vCPUs (AMD EPYC, Intel Xeon)."]}